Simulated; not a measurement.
{"material": "P-6m2 MoP(10-10) on F-43m AlAs(110)", "family": "metals on semiconductors and insulators", "design": {"substrate": "AlAs", "film": "MoP", "fit": 1}, "method": "One abrupt interface between two stoichiometric slabs in vacuum, at 0 K, with the film strained to the substrate. Indices are on the axes of each space group's standard setting. Each crystal was relaxed beforehand in r²SCAN+rVV10 in VASP. The learned potential PET-MAD ranked its faces and endings, and with D3 chose the arrangement, and but for magnetic metals and some other magnets set the film's thinning and inner displacements and each slab's far face, which DFT holds as they are. r²SCAN+rVV10 in our DFT code (PAW, 480 eV, dipole correction) relaxed up to 6 Å on each side of the interface, and the same atoms of each slab alone, for up to three pairs of endings. The values are those of the pair with the highest work of separation less the cost of its two cuts, which is the potential's less what the bare slabs gain in DFT. Band edges are those of the unstrained bulk crystals in HSE06, plus any spin–orbit shift from r²SCAN in VASP, lined up by the atoms' potentials in each slab's middle, and followed to the interface along any field there.", "check_against_measurements": {"summary": "The barriers were compared with published measurements on 249 pairs, whatever face was measured and with a pair's two barriers related by its measured gap, and were 0.45 eV off for electrons and 0.53 for holes (root mean square), with the largest misses on wide gaps. Their differences between two substrates under one metal beat predicting none, though for electrons only narrowly without the gaps of over 5 eV, but those between two metals on one substrate didn't: they were 0.44 eV off against 0.38, though 70% of those measured at 0.2 eV or more had the right sign. The works were compared with those of 62 pairs, mostly from liquid drops on ceramics or glass and then raised by 28% (the median by which the solid metals' calculated surface energies exceed their liquids' measured surface tensions), and were 0.76 J/m² too high on average, most of all on nitrides, SiC and diamond, and their differences were worse than predicting none (1.04 against 0.54 J/m²). The dipole is unchecked. Where two metals' barriers were calculated to differ by 0.65 eV or more, the measured difference was typically a third of that, so a ranking of metals is the calculation's, and may not hold in real contacts. The 25 electron barriers that were calculated at 0.6 eV or less, with 1.5 eV or more for holes, were 0.5 eV too low on average. About a fifth of the library was added after this comparison: most of its magnets, ordered alloys and semimetals, every crystal of over 24 atoms, and those with Pr, Nd or a noble gas. Eleven electron barriers with those metals, seven of them Cr's, were then 0.77 eV off, or 0.43 without Cr on BN, which was 2.2 eV too low. Three more were stopped unfinished.", "properties": {"electron barrier": {"bar": "missed, with an error in a change of substrate of 0.63 eV, against a bar of 0.40 and 1.31 for predicting no change", "least_change_taken_as_resolved": "0.65 eV"}, "hole barrier": {"bar": "missed, with an error in a change of substrate of 0.80 eV, against a bar of 0.40 and 1.71 for predicting no change", "least_change_taken_as_resolved": "0.8 eV"}}, "failed": {"a barrier's change between two metals on one substrate": "an error of 0.44 eV, against a bar of 0.40 and 0.38 for predicting no change", "work of separation": "an error in a change of 1.04 J/m², against a bar of 0.45 and 0.54 for predicting no change"}}, "known_limit": "Against measurements of liquid metals on crystals with a gap, this method's works of separation did worse than predicting no change. They are those of ideal, clean faces, and can be many times the measured ones, above all on diamond, SiC and nitrides. Our DFT code often warns that a k-mesh, which is shifted off Γ, lacks the crystal's symmetry. For 107 bulk crystals with that warning, the HSE06 gaps were within 0.1 eV of VASP's. Its effect on the slabs is untested.", "warnings": ["Nothing tests how far the two crystals would react in time, or whether this interface could be grown. Other faces, endings or oxygen contents can give very different values."], "substrate": {"formula": "AlAs", "space_group": "F-43m", "lattice_lengths_A": [5.667, 5.667, 5.667], "face": "(110)", "cells_in_the_ending": 1, "outer_planes_before_relaxing": "AlAs, AlAs at 2.0 Å", "on_the_relaxed_bare_face": "each element's outermost atom lies at a depth of 0.0 Å for As and 0.7 Å for Al", "hse06_gap_eV": 1.98, "r2scan_rvv10_gap_without_spin_orbit_coupling_eV": 1.76, "spin_orbit_coupling_included": true, "bare_ionisation_energy_eV": 5.74, "bare_electron_affinity_eV": 3.76}, "film": {"formula": "MoP", "space_group": "P-6m2", "lattice_lengths_A": [3.229, 3.229, 3.18], "face": "(10-10)", "cells_in_the_ending": 1, "outer_planes_before_relaxing": "P, Mo at 0.9 Å, P at 2.8 Å", "on_the_relaxed_bare_face": "each element's outermost atom lies at a depth of 0.0 Å for P and 1.1 Å for Mo", "note": "The lattice lengths are the unstrained crystal's, and the bare levels the strained film's.", "bare_work_function_eV": 5.4}, "fit": "9 cells of MoP(10-10) on 4 of AlAs(110), with [1-21-9] along [1-1-1], in 90.8 Å² and 162 atoms; the film is strained by +1.3% and −3.0% in the plane and +0.9% along its normal", "values": {"electron_barrier_eV": 0.74, "hole_barrier_eV": 1.24, "work_of_separation_J_per_m2": 1.14, "shortest_distance_across_A": 2.34, "interface_dipole_eV": 0.9}, "standard_errors": {}, "definitions": {"electron_barrier_eV": "The substrate's conduction edge less the Fermi level.", "hole_barrier_eV": "The Fermi level less the substrate's valence edge.", "work_of_separation_J_per_m2": "The energy to part the interface into two relaxed slabs, with the film still strained.", "shortest_distance_across_A": "The shortest distance between an atom of the substrate and one of the film.", "interface_dipole_eV": "How far joining raises the film's levels against the substrate's, from where a common vacuum level puts them."}, "search": ["the learned potential PET-MAD, with D3's dispersion, relaxed 32 placings, and has a work of separation of 1.50 J/m² for this one", "AlAs ends, before relaxing and in one cell of its face, in AlAs, AlAs at 2.0 Å", "MoP ends, before relaxing and in one cell of its face, in P, Mo at 0.9 Å, P at 2.8 Å"], "other_endings": [], "bonding": "shortest distance across 2.34 Å (P–Al, the film's atom first); contacts within 1.17 times their covalent radii and 0.7 Å of both atoms' shortest: P–Al 4.4 per nm² at 2.34–2.41 Å, P–As 4.4 per nm² at 2.35–2.48 Å", "structure": {"cell_A": [[8.015, 5.667, 0.0], [-8.015, 5.667, 0.0], [0.0, 0.0, 44.8]], "symbols": "Al As Al As Al As Al As Al As Al As Al As Al As Al As Al As Al As Al As Al As Al As Al As Al As Al As Al As Al As Al As Al As Al As Al As Al As Al As Al As Al As Al As Al As Al As Al As Al As Al As Al As Al As Al As Mo P Mo P Mo P Mo P Mo P Mo P Mo P Mo P Mo P Mo P Mo P Mo P Mo P Mo P Mo P Mo P Mo P Mo P Mo P Mo P Mo P Mo P Mo P Mo P Mo P Mo P Mo P Mo P Mo P Mo P Mo P Mo P Mo P Mo P Mo P Mo P Mo P Mo P Mo P Mo P Mo P Mo P Mo P Mo P Mo P", "substrate_atoms": 72, "positions_from_the_learned_potential_A": [[-4.01, 5.24, 7.84], [-2.01, 9.75, 7.16], [-2.0, 8.52, 9.28], [-4.01, 7.09, 9.39], [-4.01, 5.65, 11.39], [-2.0, 9.89, 11.35], [-2.0, 8.5, 13.38], [-4.01, 7.08, 13.38], [-4.01, 5.67, 15.38], [-2.0, 9.92, 15.38], [-2.0, 8.5, 17.38], [-4.01, 7.08, 17.38], [-4.01, 5.66, 19.37], [6.03, 4.27, 19.38], [-1.92, 8.52, 21.37], [-3.91, 7.17, 21.3], [-3.78, 5.96, 23.38], [6.1, 4.44, 23.25], [-0.0, 10.91, 7.84], [2.0, 4.08, 7.16], [2.0, 2.85, 9.28], [-0.0, 1.43, 9.39], [0.0, 11.32, 11.39], [2.0, 4.22, 11.35], [2.0, 2.83, 13.38], [0.0, 1.42, 13.38], [0.0, 0.0, 15.38], [2.0, 4.25, 15.38], [2.0, 2.83, 17.38], [0.0, 1.42, 17.38], [0.02, 11.3, 19.33], [1.98, 4.26, 19.37], [2.01, 2.76, 21.28], [-0.02, 1.46, 21.24], [0.05, 0.24, 23.3], [1.91, 4.13, 23.26], [-0.0, 5.24, 7.84], [2.0, 9.75, 7.16], [2.0, 8.52, 9.28], [-0.0, 7.09, 9.39], [0.0, 5.65, 11.39], [2.0, 9.89, 11.35], [2.0, 8.5, 13.38], [0.0, 7.08, 13.38], [-0.0, 5.67, 15.38], [-6.01, 4.25, 15.38], [2.0, 8.5, 17.38], [0.0, 7.08, 17.38], [0.01, 5.71, 19.42], [2.01, 9.88, 19.46], [2.02, 8.51, 21.54], [0.01, 7.06, 21.54], [-0.21, 5.38, 23.36], [-5.85, 4.68, 23.27], [4.0, 5.24, 7.84], [-2.01, 4.08, 7.16], [-2.0, 2.85, 9.28], [4.01, 7.09, 9.39], [4.01, 5.65, 11.39], [-2.0, 4.22, 11.35], [-2.0, 2.83, 13.38], [4.01, 7.08, 13.38], [4.01, 5.67, 15.38], [-2.0, 4.25, 15.38], [-2.0, 2.83, 17.38], [4.01, 7.08, 17.38], [3.98, 5.64, 19.34], [-2.0, 4.28, 19.36], [-2.1, 2.72, 21.22], [3.93, 7.02, 21.36], [3.91, 5.56, 23.3], [-2.26, 4.0, 23.23], [5.86, 6.37, 37.64], [3.64, 6.06, 36.92], [4.53, 7.32, 35.01], [2.3, 7.0, 34.07], [5.86, 6.38, 32.19], [3.63, 6.06, 31.25], [4.53, 7.32, 29.38], [2.31, 7.02, 28.46], [3.21, 8.26, 26.6], [3.66, 6.07, 25.56], [0.52, 10.15, 37.64], [-1.71, 9.84, 36.92], [7.2, 5.43, 35.01], [4.97, 5.12, 34.07], [0.52, 10.15, 32.19], [-1.71, 9.84, 31.25], [7.19, 5.44, 29.37], [4.97, 5.12, 28.43], [5.87, 6.41, 26.59], [-1.75, 9.83, 25.58], [3.19, 8.26, 37.64], [0.97, 7.95, 36.92], [1.85, 9.21, 35.01], [-0.37, 8.89, 34.07], [3.19, 8.26, 32.19], [0.96, 7.95, 31.25], [1.85, 9.21, 29.38], [-0.38, 8.89, 28.47], [0.47, 10.13, 26.64], [0.96, 7.92, 25.53], [4.08, 3.85, 37.64], [1.86, 3.54, 36.92], [2.74, 4.8, 35.01], [0.52, 4.49, 34.07], [4.08, 3.86, 32.19], [1.85, 3.54, 31.25], [2.75, 4.8, 29.38], [0.52, 4.49, 28.46], [1.45, 5.75, 26.66], [1.87, 3.54, 25.57], [-1.26, 7.63, 37.64], [-3.49, 7.32, 36.92], [-2.6, 8.58, 35.01], [3.19, 2.6, 34.07], [-1.27, 7.64, 32.19], [-3.49, 7.32, 31.25], [-2.61, 8.58, 29.38], [3.18, 2.58, 28.43], [4.08, 3.83, 26.61], [-3.51, 7.27, 25.45], [1.41, 5.74, 37.64], [-0.82, 5.43, 36.92], [0.07, 6.69, 35.01], [-2.16, 6.37, 34.07], [1.41, 5.75, 32.19], [-0.82, 5.43, 31.25], [0.07, 6.69, 29.39], [-2.16, 6.38, 28.44], [-1.29, 7.65, 26.62], [-0.77, 5.5, 25.64], [-5.71, 7.0, 37.64], [0.08, 1.02, 36.92], [0.96, 2.28, 35.01], [-1.26, 1.97, 34.07], [-5.72, 7.01, 32.19], [0.07, 1.02, 31.25], [0.96, 2.28, 29.37], [-1.26, 1.98, 28.44], [-0.35, 3.24, 26.61], [0.07, 1.04, 25.51], [-3.04, 5.11, 37.64], [-5.27, 4.8, 36.92], [-4.38, 6.06, 35.01], [-6.61, 5.74, 34.07], [-3.05, 5.12, 32.19], [-5.27, 4.8, 31.25], [-4.39, 6.06, 29.37], [-6.61, 5.74, 28.44], [-5.72, 6.98, 26.57], [-5.36, 4.72, 25.59], [-0.37, 3.22, 37.64], [-2.6, 2.91, 36.92], [-1.71, 4.17, 35.01], [-3.94, 3.86, 34.07], [-0.38, 3.23, 32.19], [-2.6, 2.91, 31.25], [-1.71, 4.18, 29.38], [-3.94, 3.86, 28.44], [-3.08, 5.13, 26.6], [-2.55, 3.0, 25.52]], "relaxed_positions_A": [[-4.01, 5.24, 7.84], [-2.01, 9.75, 7.16], [-2.0, 8.52, 9.28], [-4.01, 7.09, 9.39], [-4.01, 5.65, 11.39], [-2.0, 9.89, 11.35], [-2.0, 8.5, 13.38], [-4.01, 7.08, 13.38], [-4.01, 5.67, 15.38], [-2.0, 9.92, 15.38], [-2.0, 8.5, 17.38], [-4.01, 7.08, 17.38], [-4.02, 5.66, 19.38], [6.02, 4.26, 19.37], [-1.94, 8.52, 21.38], [-3.93, 7.16, 21.3], [-3.83, 5.98, 23.43], [6.08, 4.44, 23.26], [-0.0, 10.91, 7.84], [2.0, 4.08, 7.16], [2.0, 2.85, 9.28], [-0.0, 1.43, 9.39], [0.0, 11.32, 11.39], [2.0, 4.22, 11.35], [2.0, 2.83, 13.38], [0.0, 1.42, 13.38], [0.0, 0.0, 15.38], [2.0, 4.25, 15.38], [2.0, 2.83, 17.38], [0.0, 1.42, 17.38], [0.01, 11.3, 19.34], [1.98, 4.27, 19.36], [2.01, 2.76, 21.28], [-0.03, 1.47, 21.25], [0.04, 0.24, 23.31], [1.9, 4.14, 23.27], [-0.0, 5.24, 7.84], [2.0, 9.75, 7.16], [2.0, 8.52, 9.28], [-0.0, 7.09, 9.39], [0.0, 5.65, 11.39], [2.0, 9.89, 11.35], [2.0, 8.5, 13.38], [0.0, 7.08, 13.38], [0.0, 5.67, 15.38], [-6.01, 4.25, 15.38], [2.0, 8.5, 17.38], [0.0, 7.08, 17.38], [-0.0, 5.71, 19.44], [2.0, 9.88, 19.44], [2.0, 8.52, 21.52], [-0.0, 7.05, 21.55], [-0.21, 5.37, 23.38], [-5.88, 4.65, 23.26], [4.0, 5.24, 7.84], [-2.01, 4.08, 7.16], [-2.0, 2.85, 9.28], [4.01, 7.09, 9.39], [4.01, 5.65, 11.39], [-2.0, 4.22, 11.35], [-2.0, 2.83, 13.38], [4.01, 7.08, 13.38], [4.01, 5.67, 15.38], [-2.0, 4.25, 15.38], [-2.0, 2.83, 17.38], [4.01, 7.08, 17.38], [3.98, 5.64, 19.36], [-2.01, 4.28, 19.35], [-2.1, 2.75, 21.24], [3.92, 7.03, 21.36], [3.9, 5.59, 23.32], [-2.28, 4.03, 23.26], [5.88, 6.37, 37.72], [3.65, 6.05, 36.99], [4.54, 7.32, 35.08], [2.31, 7.0, 34.14], [5.87, 6.37, 32.26], [3.65, 6.06, 31.32], [4.55, 7.32, 29.45], [2.32, 7.01, 28.52], [3.22, 8.25, 26.65], [3.69, 6.06, 25.6], [0.53, 10.15, 37.72], [-1.69, 9.83, 36.99], [7.21, 5.43, 35.08], [4.98, 5.11, 34.14], [0.53, 10.15, 32.26], [-1.7, 9.83, 31.32], [7.2, 5.43, 29.44], [4.98, 5.12, 28.49], [5.89, 6.42, 26.64], [-1.75, 9.85, 25.59], [3.21, 8.26, 37.72], [0.98, 7.94, 36.99], [1.87, 9.2, 35.08], [-0.36, 8.89, 34.14], [3.2, 8.26, 32.26], [0.97, 7.94, 31.32], [1.87, 9.2, 29.44], [-0.37, 8.89, 28.52], [0.48, 10.14, 26.68], [0.95, 7.91, 25.65], [4.1, 3.85, 37.72], [1.87, 3.54, 36.99], [2.76, 4.8, 35.08], [0.53, 4.48, 34.14], [4.09, 3.85, 32.26], [1.86, 3.54, 31.32], [2.77, 4.79, 29.44], [0.54, 4.48, 28.52], [1.47, 5.74, 26.68], [1.87, 3.49, 25.55], [-1.25, 7.63, 37.72], [-3.47, 7.31, 36.99], [-2.58, 8.57, 35.08], [3.2, 2.59, 34.14], [-1.25, 7.63, 32.26], [-3.48, 7.32, 31.32], [-2.6, 8.58, 29.44], [3.2, 2.57, 28.5], [4.08, 3.82, 26.66], [-3.51, 7.28, 25.43], [1.43, 5.74, 37.72], [-0.8, 5.42, 36.99], [0.09, 6.69, 35.08], [-2.14, 6.37, 34.14], [1.42, 5.74, 32.26], [-0.81, 5.43, 31.32], [0.08, 6.69, 29.44], [-2.15, 6.38, 28.5], [-1.3, 7.66, 26.64], [-0.76, 5.48, 25.67], [-5.7, 7.0, 37.72], [0.09, 1.02, 36.99], [0.98, 2.28, 35.08], [-1.25, 1.96, 34.14], [-5.7, 7.0, 32.26], [0.08, 1.02, 31.32], [0.98, 2.27, 29.44], [-1.24, 1.98, 28.51], [-0.34, 3.23, 26.66], [0.09, 1.05, 25.52], [-3.03, 5.11, 37.72], [-5.25, 4.8, 36.99], [-4.37, 6.06, 35.08], [-6.59, 5.74, 34.14], [-3.03, 5.11, 32.26], [-5.26, 4.8, 31.32], [-4.37, 6.05, 29.44], [-6.61, 5.73, 28.5], [-5.71, 6.98, 26.62], [-5.31, 4.74, 25.6], [-0.36, 3.22, 37.72], [-2.58, 2.91, 36.99], [-1.69, 4.17, 35.08], [-3.92, 3.85, 34.14], [-0.36, 3.22, 32.26], [-2.59, 2.91, 31.32], [-1.7, 4.17, 29.44], [-3.92, 3.85, 28.5], [-3.06, 5.12, 26.64], [-2.53, 2.97, 25.49]], "largest_force_eV_per_A": 0.061}, "run_times": ["structure search with the learned potential PET-MAD and D3 (162 atoms): 204 s on 16 vCPUs (AMD EPYC).", "r²SCAN+rVV10 potentials and edges of a bulk crystal in our DFT code (2 atoms): 4 s on 16 vCPUs (AMD EPYC).", "HSE06 band edges of a bulk crystal in our DFT code (2 atoms): 6 s on 16 vCPUs (AMD EPYC).", "r²SCAN+rVV10 relaxation of a slab in our DFT code, 3 runs (72 to 162 atoms): 33 to 301 s each on 16 vCPUs (AMD EPYC).", "r²SCAN+rVV10 single point of a slab in our DFT code, 3 runs (72 to 162 atoms): 28 to 299 s each on 16 vCPUs (AMD EPYC)."]}